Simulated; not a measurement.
{"series": "Adsorption of the compounds MCl4 on amorphous HfO₂ with 6.7 F per nm²", "what_changes": "the central atom M", "about": "These values are gathered from the members' own records, and the series may have further members that aren't given here. A pair of members is compared in the methods that have both. The methods disagree on it if two put it in opposite orders, each by more than any stated margin, and it's otherwise too close to tell if one is within that margin. Signs are counted likewise. A percentage is null where the mean size is within the margin. Agreement between methods doesn't show that they're right.", "quantities": [{"quantity": "adsorption energy, in eV", "methods_and_checks": ["Plane-wave PAW DFT, with one adsorbate in a periodic slab's cell. A learned potential proposed the poses, r²SCAN+rVV10 relaxed the best, and the other functionals took its lowest structure, which they relaxed again on metals and left as it was elsewhere, so another form may be lower in them. Each value is for the lowest structure found in which the adsorbate stays whole, counted from the clean slab and the free adsorbate, and is negative for binding. A member that reacted in every start, or in effect in its lowest structure, is missing. Reactions weren't searched for and no barrier was calculated, so a member with no remark on a lower product may be only metastable too. Members can also differ in their cell, as each one's coverage shows, and unlike surfaces in their slab's thickness and in how fully they're ended."], "members": [{"member": "SiCl4", "note": "0.8 per nm²; Cl bonded to the surface's Hf at 3.03 Å, reaching below the outermost atoms; counted from a metastable form of the clean slab; the search also met a lower product of a reaction, at -1.38 eV in r²SCAN+rVV10; its class is unchecked against measurements", "r²SCAN+rVV10": -0.76, "rev-vdW-DF2": -0.6, "RPBE-D3": -0.64, "HSE06-D3": -0.94, "ωB97M-V": -0.83}, {"member": "TiCl4", "note": "0.8 per nm²; Ti bonded to the surface's F at 1.95 Å, with 1 Hf–F bond of the slab opened, reaching below the outermost atoms; counted from a metastable form of the clean slab; its class is unchecked against measurements", "r²SCAN+rVV10": -1.65, "rev-vdW-DF2": -1.14, "RPBE-D3": -0.78, "HSE06-D3": -1.71, "ωB97M-V": -1.64}, {"member": "ZrCl4", "note": "0.8 per nm²; Zr bonded to the surface's F at 2.07 Å, with 1 Hf–F bond of the slab opened, reaching below the outermost atoms; counted from a metastable form of the clean slab; its class is unchecked against measurements", "r²SCAN+rVV10": -2.28, "rev-vdW-DF2": -1.75, "RPBE-D3": -1.34, "HSE06-D3": -2.35, "ωB97M-V": -2.38}, {"member": "HfCl4", "note": "0.8 per nm²; Hf bonded to the surface's F at 2.06 Å, with 1 Hf–F bond of the slab opened, reaching below the outermost atoms; counted from a metastable form of the clean slab; its class is unchecked against measurements", "r²SCAN+rVV10": -2.31, "rev-vdW-DF2": -1.75, "RPBE-D3": -1.37, "HSE06-D3": -2.36, "ωB97M-V": -2.4}], "agreement": {"margin": 0.05, "all methods": {"on_each_member's_sign": {"agree": 4, "disagree": 0}, "on_each_pair's_order": {"agree": 5, "disagree": 0, "too_close_to_tell": 1}}, "rev-vdW-DF2 against r²SCAN+rVV10": {"on_each_member's_sign": {"agree": 4, "disagree": 0}, "on_each_pair's_order": {"agree": 5, "disagree": 0, "too_close_to_tell": 1}, "mean_difference": 0.44, "mean_absolute_difference_as_percent_of_the_mean_size": 25.1, "mean_absolute_difference_in_changes_between_members_as_percent_of_their_mean_size": 23.1}, "RPBE-D3 against r²SCAN+rVV10": {"on_each_member's_sign": {"agree": 4, "disagree": 0}, "on_each_pair's_order": {"agree": 5, "disagree": 0, "too_close_to_tell": 1}, "mean_difference": 0.717, "mean_absolute_difference_as_percent_of_the_mean_size": 41.0, "mean_absolute_difference_in_changes_between_members_as_percent_of_their_mean_size": 47.9}, "HSE06-D3 against r²SCAN+rVV10": {"on_each_member's_sign": {"agree": 4, "disagree": 0}, "on_each_pair's_order": {"agree": 5, "disagree": 0, "too_close_to_tell": 1}, "mean_difference": -0.09, "mean_absolute_difference_as_percent_of_the_mean_size": 5.1, "mean_absolute_difference_in_changes_between_members_as_percent_of_their_mean_size": 7.6}, "ωB97M-V against r²SCAN+rVV10": {"on_each_member's_sign": {"agree": 4, "disagree": 0}, "on_each_pair's_order": {"agree": 5, "disagree": 0, "too_close_to_tell": 1}, "mean_difference": -0.0625, "mean_absolute_difference_as_percent_of_the_mean_size": 3.9, "mean_absolute_difference_in_changes_between_members_as_percent_of_their_mean_size": 6.6}}}]}